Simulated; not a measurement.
{"material": "I4/mcm Ni₂B(101) on P-3m1 HfSe₂(0001)", "family": "metals on semiconductors and insulators", "design": {"substrate": "HfSe2", "film": "Ni2B", "fit": 1}, "method": "One abrupt interface between two stoichiometric slabs in vacuum, at 0 K, with the film strained to the substrate. Indices are on the axes of each space group's standard setting. Each crystal was relaxed beforehand in r²SCAN+rVV10 in VASP. The learned potential PET-MAD ranked its faces and endings, and with D3 chose the arrangement, and but for magnetic metals and some other magnets set the film's thinning and inner displacements and each slab's far face, which DFT holds as they are. r²SCAN+rVV10 in our DFT code (PAW, 480 eV, dipole correction) relaxed up to 6 Å on each side of the interface, and the same atoms of each slab alone, for up to three pairs of endings. The values are those of the pair with the highest work of separation less the cost of its two cuts, which is the potential's less what the bare slabs gain in DFT. Band edges are those of the unstrained bulk crystals in HSE06, plus any spin–orbit shift from r²SCAN in VASP, lined up by the atoms' potentials in each slab's middle, and followed to the interface along any field there.", "check_against_measurements": {"summary": "The barriers were compared with published measurements on 249 pairs, whatever face was measured and with a pair's two barriers related by its measured gap, and were 0.45 eV off for electrons and 0.53 for holes (root mean square), with the largest misses on wide gaps. Their differences between two substrates under one metal beat predicting none, though for electrons only narrowly without the gaps of over 5 eV, but those between two metals on one substrate didn't: they were 0.44 eV off against 0.38, though 70% of those measured at 0.2 eV or more had the right sign. The works were compared with those of 62 pairs, mostly from liquid drops on ceramics or glass and then raised by 28% (the median by which the solid metals' calculated surface energies exceed their liquids' measured surface tensions), and were 0.76 J/m² too high on average, most of all on nitrides, SiC and diamond, and their differences were worse than predicting none (1.04 against 0.54 J/m²). The dipole is unchecked. Where two metals' barriers were calculated to differ by 0.65 eV or more, the measured difference was typically a third of that, so a ranking of metals is the calculation's, and may not hold in real contacts. The 25 electron barriers that were calculated at 0.6 eV or less, with 1.5 eV or more for holes, were 0.5 eV too low on average. About a fifth of the library was added after this comparison: most of its magnets, ordered alloys and semimetals, every crystal of over 24 atoms, and those with Pr, Nd or a noble gas. Eleven electron barriers with those metals, seven of them Cr's, were then 0.77 eV off, or 0.43 without Cr on BN, which was 2.2 eV too low. Three more were stopped unfinished.", "properties": {"electron barrier": {"bar": "missed, with an error in a change of substrate of 0.63 eV, against a bar of 0.40 and 1.31 for predicting no change", "least_change_taken_as_resolved": "0.65 eV"}, "hole barrier": {"bar": "missed, with an error in a change of substrate of 0.80 eV, against a bar of 0.40 and 1.71 for predicting no change", "least_change_taken_as_resolved": "0.8 eV"}}, "failed": {"a barrier's change between two metals on one substrate": "an error of 0.44 eV, against a bar of 0.40 and 0.38 for predicting no change", "work of separation": "an error in a change of 1.04 J/m², against a bar of 0.45 and 0.54 for predicting no change"}}, "known_limit": "Against measurements of liquid metals on crystals with a gap, this method's works of separation did worse than predicting no change. They are those of ideal, clean faces, and can be many times the measured ones, above all on diamond, SiC and nitrides.", "warnings": ["Nothing tests how far the two crystals would react in time, or whether this interface could be grown. Other faces, endings or oxygen contents can give very different values."], "caution": "Some of these results are doubtful; see the notes after them.", "substrate": {"formula": "HfSe2", "space_group": "P-3m1", "lattice_lengths_A": [3.755, 3.755, 6.19], "face": "(0001)", "cells_in_the_ending": 1, "outer_planes_before_relaxing": "Se, Hf at 1.6 Å", "on_the_relaxed_bare_face": "each element's outermost atom lies at a depth of 0.0 Å for Se and 1.6 Å for Hf", "hse06_gap_eV": 1.0, "r2scan_rvv10_gap_without_spin_orbit_coupling_eV": 0.78, "spin_orbit_coupling_included": true, "bare_ionisation_energy_eV": 5.86, "bare_electron_affinity_eV": 4.87}, "film": {"formula": "Ni2B", "space_group": "I4/mcm", "lattice_lengths_A": [4.922, 4.922, 4.195], "face": "(101)", "cells_in_the_ending": 1, "outer_planes_before_relaxing": "NiB, Ni at 0.5 Å, NiB at 1.7 Å, Ni at 2.1 Å", "on_the_relaxed_bare_face": "each element's outermost atom lies at a depth of 0.0 Å for Ni and 0.3 Å for B", "note": "The lattice lengths are the unstrained crystal's, and the bare levels the strained film's.", "bare_work_function_eV": 4.96}, "fit": "6 cells of Ni₂B(101) on 8 of HfSe₂(0001), with [10-1] along [1-100], in 97.7 Å² and 222 atoms; the film is strained by +1.7% and +0.6% in the plane and −0.9% along its normal", "values": {"electron_barrier_eV": 0.2, "hole_barrier_eV": 0.8, "work_of_separation_J_per_m2": 1.15, "shortest_distance_across_A": 2.29, "interface_dipole_eV": -0.1}, "standard_errors": {"electron_barrier_eV": 0.2, "hole_barrier_eV": 0.2, "interface_dipole_eV": 0.2}, "definitions": {"electron_barrier_eV": "The substrate's conduction edge less the Fermi level.", "hole_barrier_eV": "The Fermi level less the substrate's valence edge.", "work_of_separation_J_per_m2": "The energy to part the interface into two relaxed slabs, with the film still strained.", "shortest_distance_across_A": "The shortest distance between an atom of the substrate and one of the film.", "interface_dipole_eV": "How far joining raises the film's levels against the substrate's, from where a common vacuum level puts them.", "standard_errors": "Rough allowances for tied endings, a field in a slab, charge in r²SCAN's bands or a semimetal's gap on the k-mesh. They aren't statistical, and leave out the method's own error."}, "search": ["the learned potential PET-MAD, with D3's dispersion, relaxed 32 placings, and has a work of separation of 1.25 J/m² for this one", "HfSe₂ ends, before relaxing and in one cell of its face, in Se, Hf at 1.6 Å", "Ni₂B ends, before relaxing and in one cell of its face, in NiB, Ni at 0.5 Å, NiB at 1.7 Å, Ni at 2.1 Å"], "other_endings": [], "bonding": "shortest distance across 2.29 Å (Ni–Se, the film's atom first); contacts within 1.17 times their covalent radii and 0.7 Å of both atoms' shortest: Ni–Se 10.2 per nm² at 2.29–2.59 Å", "structure": {"cell_A": [[0.0, 6.503, 0.0], [-15.019, 0.0, 0.0], [0.0, 0.0, 48.0]], "symbols": "Se Hf Se Se Hf Se Se Hf Se Se Hf Se Se Hf Se Se Hf Se Se Hf Se Se Hf Se Se Hf Se Se Hf Se Se Hf Se Se Hf Se Se Hf Se Se Hf Se Se Hf Se Se Hf Se Se Hf Se Se Hf Se Se Hf Se Se Hf Se Se Hf Se Se Hf Se Se Hf Se Se Hf Se Se Hf Se Se Hf Se Se Hf Se Se Hf Se Se Hf Se Se Hf Se Se Hf Se Se Hf Se Ni B Ni Ni B Ni Ni B Ni Ni B Ni Ni B Ni Ni B Ni Ni B Ni Ni B Ni Ni B Ni Ni B Ni Ni B Ni Ni B Ni Ni B Ni Ni B Ni Ni B Ni Ni B Ni Ni B Ni Ni B Ni Ni B Ni Ni B Ni Ni B Ni Ni B Ni Ni B Ni Ni B Ni Ni B Ni Ni B Ni Ni B Ni Ni B Ni Ni B Ni Ni B Ni Ni B Ni Ni B Ni Ni B Ni Ni B Ni Ni B Ni Ni B Ni Ni B Ni Ni B Ni Ni B Ni Ni B Ni Ni B Ni Ni B Ni", "substrate_atoms": 96, "positions_from_the_learned_potential_A": [[-9.39, 1.08, 7.16], [-11.27, 6.5, 8.72], [-11.27, 2.17, 10.27], [-9.39, 1.08, 13.37], [-11.26, -0.0, 14.93], [-11.26, 2.17, 16.48], [-9.39, 1.08, 19.56], [-11.26, -0.0, 21.12], [-11.26, 2.17, 22.68], [-9.3, 1.02, 25.74], [-11.24, 6.49, 27.18], [-11.3, 2.15, 28.74], [-11.27, 4.33, 7.16], [-13.15, 3.25, 8.72], [-13.14, 5.42, 10.27], [-11.26, 4.34, 13.37], [-13.14, 3.25, 14.93], [-13.14, 5.42, 16.48], [-11.26, 4.34, 19.56], [-13.14, 3.25, 21.12], [-13.14, 5.42, 22.68], [-11.22, 4.3, 25.7], [-13.18, 3.28, 27.16], [-13.17, 5.44, 28.73], [-5.63, 1.08, 7.16], [-7.51, 6.5, 8.72], [-7.51, 2.17, 10.27], [-5.63, 1.08, 13.37], [-7.51, -0.0, 14.93], [-7.51, 2.17, 16.48], [-5.63, 1.08, 19.56], [-7.51, -0.0, 21.12], [-7.51, 2.17, 22.68], [-5.63, 1.02, 25.83], [-7.49, 6.42, 27.36], [-7.56, 2.06, 29.0], [-7.51, 4.33, 7.16], [-9.39, 3.25, 8.72], [-9.39, 5.42, 10.27], [-7.51, 4.34, 13.37], [-9.39, 3.25, 14.93], [-9.39, 5.42, 16.48], [-7.51, 4.34, 19.56], [-9.39, 3.25, 21.12], [-9.39, 5.42, 22.68], [-7.44, 4.28, 25.79], [-9.33, 3.19, 27.25], [-9.45, 5.33, 28.84], [-1.88, 1.08, 7.16], [-3.76, 6.5, 8.72], [-3.76, 2.17, 10.27], [-1.88, 1.08, 13.37], [-3.75, -0.0, 14.93], [-3.75, 2.17, 16.48], [-1.88, 1.08, 19.56], [-3.75, -0.0, 21.12], [-3.75, 2.17, 22.68], [-1.97, 1.08, 25.73], [-3.75, 6.44, 27.36], [-3.71, 2.12, 28.92], [-3.76, 4.33, 7.16], [-5.64, 3.25, 8.72], [-5.63, 5.42, 10.27], [-3.75, 4.34, 13.37], [-5.63, 3.25, 14.93], [-5.63, 5.42, 16.48], [-3.75, 4.34, 19.56], [-5.63, 3.25, 21.12], [-5.63, 5.42, 22.68], [-3.82, 4.3, 25.81], [-5.64, 3.15, 27.4], [-5.62, 5.33, 28.97], [-13.14, 1.08, 7.16], [-0.0, 6.5, 8.72], [-0.0, 2.17, 10.27], [-13.14, 1.08, 13.37], [0.0, 0.0, 14.93], [-0.0, 2.17, 16.48], [-13.14, 1.08, 19.56], [0.0, 0.0, 21.12], [-0.0, 2.17, 22.68], [-13.16, 1.08, 25.68], [-0.06, 0.03, 27.18], [-15.01, 2.19, 28.81], [-0.0, 4.33, 7.16], [-1.88, 3.25, 8.72], [-1.88, 5.42, 10.27], [-0.0, 4.34, 13.37], [-1.88, 3.25, 14.93], [-1.88, 5.42, 16.48], [-0.0, 4.34, 19.56], [-1.88, 3.25, 21.12], [-1.88, 5.42, 22.68], [-0.07, 4.35, 25.68], [-1.91, 3.26, 27.26], [-1.82, 5.41, 28.93], [-13.41, 3.68, 40.84], [-0.02, 2.33, 40.59], [-0.95, 4.26, 40.44], [-1.71, 2.27, 39.39], [-0.03, 0.96, 39.12], [-14.22, 2.89, 38.79], [-0.88, 4.15, 37.76], [-0.03, 6.08, 37.52], [-0.88, 1.51, 37.26], [-14.21, 2.77, 36.2], [-0.04, 4.7, 35.93], [-1.69, 3.38, 35.67], [-0.89, 1.39, 34.62], [-0.03, 3.33, 34.37], [-0.91, 5.26, 34.08], [-1.69, 3.24, 33.07], [-0.05, 1.95, 32.76], [-14.28, 3.91, 32.5], [-1.0, 5.14, 31.31], [-0.03, 0.56, 31.41], [-0.9, 2.48, 30.97], [-3.4, 3.68, 40.84], [-5.03, 2.33, 40.59], [-5.95, 4.26, 40.44], [-6.72, 2.27, 39.39], [-5.03, 0.96, 39.12], [-4.21, 2.89, 38.79], [-5.88, 4.15, 37.76], [-5.03, 6.08, 37.52], [-5.89, 1.51, 37.26], [-4.2, 2.77, 36.2], [-5.04, 4.7, 35.93], [-6.7, 3.38, 35.67], [-5.88, 1.4, 34.61], [-5.03, 3.34, 34.36], [-5.89, 5.28, 34.08], [-6.69, 3.28, 33.07], [-5.07, 1.98, 32.7], [-4.26, 3.9, 32.47], [-5.99, 5.18, 31.32], [-5.1, 0.6, 31.41], [-6.01, 2.51, 30.92], [-0.89, 0.43, 40.84], [-2.53, 5.58, 40.59], [-3.45, 1.01, 40.44], [-4.22, 5.52, 39.39], [-2.53, 4.21, 39.12], [-1.71, 6.14, 38.79], [-3.38, 0.9, 37.76], [-2.53, 2.83, 37.52], [-3.38, 4.76, 37.26], [-1.69, 6.02, 36.2], [-2.54, 1.45, 35.93], [-4.19, 0.13, 35.67], [-3.38, 4.65, 34.6], [-2.53, 0.09, 34.36], [-3.4, 2.01, 34.08], [-4.18, 0.0, 33.04], [-2.56, 5.21, 32.7], [-1.74, 0.65, 32.48], [-3.5, 1.91, 31.29], [-2.57, 3.8, 31.41], [-3.44, 5.73, 30.91], [-8.4, 3.68, 40.84], [-10.04, 2.33, 40.59], [-10.96, 4.26, 40.44], [-11.73, 2.27, 39.39], [-10.04, 0.96, 39.12], [-9.22, 2.89, 38.79], [-10.89, 4.15, 37.76], [-10.04, 6.08, 37.52], [-10.89, 1.51, 37.26], [-9.2, 2.77, 36.2], [-10.05, 4.7, 35.93], [-11.7, 3.38, 35.67], [-10.89, 1.39, 34.63], [-10.03, 3.33, 34.38], [-10.89, 5.26, 34.11], [-11.7, 3.25, 33.12], [-10.06, 1.96, 32.74], [-9.27, 3.89, 32.51], [-10.99, 5.15, 31.44], [-10.09, 0.6, 31.41], [-11.01, 2.5, 31.0], [-5.9, 0.43, 40.84], [-7.53, 5.58, 40.59], [-8.46, 1.01, 40.44], [-9.22, 5.52, 39.39], [-7.54, 4.21, 39.12], [-6.71, 6.14, 38.79], [-8.39, 0.9, 37.76], [-7.54, 2.83, 37.52], [-8.39, 4.76, 37.26], [-6.7, 6.02, 36.2], [-7.55, 1.45, 35.93], [-9.2, 0.13, 35.67], [-8.38, 4.65, 34.62], [-7.53, 0.09, 34.37], [-8.38, 2.02, 34.1], [-9.2, 0.02, 33.1], [-7.57, 5.24, 32.73], [-6.77, 0.66, 32.49], [-8.5, 1.91, 31.34], [-7.6, 3.88, 31.42], [-8.53, 5.75, 30.97], [-10.9, 0.43, 40.84], [-12.54, 5.58, 40.59], [-13.46, 1.01, 40.44], [-14.23, 5.52, 39.39], [-12.54, 4.21, 39.12], [-11.72, 6.14, 38.79], [-13.39, 0.9, 37.76], [-12.54, 2.83, 37.52], [-13.4, 4.76, 37.26], [-11.7, 6.02, 36.2], [-12.55, 1.45, 35.93], [-14.2, 0.13, 35.67], [-13.4, 4.64, 34.63], [-12.54, 0.08, 34.38], [-13.41, 2.01, 34.11], [-14.2, 6.49, 33.11], [-12.56, 5.2, 32.76], [-11.76, 0.64, 32.52], [-13.48, 1.89, 31.46], [-12.57, 3.83, 31.41], [-13.46, 5.75, 31.0]], "relaxed_positions_A": [[-9.39, 1.08, 7.16], [-11.27, 6.5, 8.72], [-11.27, 2.17, 10.27], [-9.39, 1.08, 13.37], [-11.26, 0.0, 14.93], [-11.26, 2.17, 16.48], [-9.39, 1.08, 19.56], [-11.26, 0.0, 21.12], [-11.26, 2.17, 22.68], [-9.3, 1.03, 25.75], [-11.25, 6.5, 27.18], [-11.32, 2.15, 28.75], [-11.27, 4.33, 7.16], [-13.15, 3.25, 8.72], [-13.14, 5.42, 10.27], [-11.26, 4.34, 13.37], [-13.14, 3.25, 14.93], [-13.14, 5.42, 16.48], [-11.26, 4.34, 19.56], [-13.14, 3.25, 21.12], [-13.14, 5.42, 22.68], [-11.21, 4.31, 25.7], [-13.18, 3.29, 27.16], [-13.17, 5.45, 28.73], [-5.63, 1.08, 7.16], [-7.51, 6.5, 8.72], [-7.51, 2.17, 10.27], [-5.63, 1.08, 13.37], [-7.51, 0.0, 14.93], [-7.51, 2.17, 16.48], [-5.63, 1.08, 19.56], [-7.51, 0.0, 21.12], [-7.51, 2.17, 22.68], [-5.64, 1.02, 25.84], [-7.49, 6.41, 27.38], [-7.56, 2.06, 29.01], [-7.51, 4.33, 7.16], [-9.39, 3.25, 8.72], [-9.39, 5.42, 10.27], [-7.51, 4.34, 13.37], [-9.39, 3.25, 14.93], [-9.39, 5.42, 16.48], [-7.51, 4.34, 19.56], [-9.39, 3.25, 21.12], [-9.39, 5.42, 22.68], [-7.44, 4.27, 25.8], [-9.35, 3.2, 27.27], [-9.47, 5.34, 28.86], [-1.88, 1.08, 7.16], [-3.76, 6.5, 8.72], [-3.76, 2.17, 10.27], [-1.88, 1.08, 13.37], [-3.75, 0.0, 14.93], [-3.75, 2.17, 16.48], [-1.88, 1.08, 19.56], [-3.75, 0.0, 21.12], [-3.75, 2.17, 22.68], [-1.97, 1.09, 25.73], [-3.75, 6.46, 27.39], [-3.68, 2.13, 28.93], [-3.76, 4.33, 7.16], [-5.64, 3.25, 8.72], [-5.63, 5.42, 10.27], [-3.75, 4.34, 13.37], [-5.63, 3.25, 14.93], [-5.63, 5.42, 16.48], [-3.75, 4.34, 19.56], [-5.63, 3.25, 21.12], [-5.63, 5.42, 22.68], [-3.83, 4.3, 25.81], [-5.63, 3.16, 27.43], [-5.61, 5.34, 28.98], [-13.14, 1.08, 7.16], [-0.0, 6.5, 8.72], [-0.0, 2.17, 10.27], [-13.14, 1.08, 13.37], [0.0, 0.0, 14.93], [0.0, 2.17, 16.48], [-13.14, 1.08, 19.56], [0.0, 0.0, 21.12], [0.0, 2.17, 22.68], [-13.15, 1.09, 25.67], [-0.06, 0.05, 27.18], [-15.0, 2.2, 28.79], [-0.0, 4.33, 7.16], [-1.88, 3.25, 8.72], [-1.88, 5.42, 10.27], [0.0, 4.34, 13.37], [-1.88, 3.25, 14.93], [-1.88, 5.42, 16.48], [0.0, 4.34, 19.56], [-1.88, 3.25, 21.12], [-1.88, 5.42, 22.68], [-0.06, 4.36, 25.67], [-1.91, 3.28, 27.26], [-1.8, 5.42, 28.92], [-13.42, 3.68, 40.84], [-0.03, 2.33, 40.59], [-0.96, 4.26, 40.44], [-1.72, 2.26, 39.39], [-0.04, 0.95, 39.12], [-14.23, 2.88, 38.79], [-0.89, 4.15, 37.77], [-0.04, 6.08, 37.52], [-0.89, 1.51, 37.26], [-14.22, 2.77, 36.2], [-0.05, 4.7, 35.94], [-1.7, 3.38, 35.67], [-0.89, 1.39, 34.62], [-0.04, 3.33, 34.38], [-0.92, 5.26, 34.07], [-1.69, 3.24, 33.07], [-0.06, 1.94, 32.76], [-14.27, 3.91, 32.51], [-1.0, 5.14, 31.32], [-0.04, 0.56, 31.4], [-0.89, 2.47, 30.97], [-3.4, 3.68, 40.84], [-5.04, 2.33, 40.59], [-5.96, 4.26, 40.44], [-6.73, 2.26, 39.39], [-5.04, 0.95, 39.12], [-4.22, 2.88, 38.79], [-5.89, 4.15, 37.77], [-5.04, 6.08, 37.52], [-5.9, 1.51, 37.26], [-4.2, 2.77, 36.2], [-5.05, 4.7, 35.94], [-6.7, 3.38, 35.67], [-5.89, 1.4, 34.61], [-5.03, 3.34, 34.37], [-5.9, 5.27, 34.08], [-6.69, 3.27, 33.06], [-5.07, 1.97, 32.72], [-4.26, 3.9, 32.48], [-6.0, 5.19, 31.3], [-5.1, 0.6, 31.41], [-6.03, 2.5, 30.91], [-0.9, 0.43, 40.84], [-2.54, 5.58, 40.59], [-3.46, 1.01, 40.44], [-4.23, 5.52, 39.39], [-2.54, 4.2, 39.12], [-1.72, 6.14, 38.79], [-3.39, 0.9, 37.77], [-2.54, 2.83, 37.52], [-3.39, 4.76, 37.26], [-1.7, 6.02, 36.2], [-2.55, 1.45, 35.94], [-4.2, 0.13, 35.67], [-3.39, 4.65, 34.6], [-2.54, 0.09, 34.36], [-3.41, 2.01, 34.07], [-4.19, -0.0, 33.04], [-2.56, 5.2, 32.71], [-1.75, 0.65, 32.48], [-3.51, 1.91, 31.28], [-2.57, 3.8, 31.4], [-3.45, 5.73, 30.9], [-8.41, 3.68, 40.84], [-10.04, 2.33, 40.59], [-10.97, 4.26, 40.44], [-11.74, 2.26, 39.39], [-10.05, 0.95, 39.12], [-9.23, 2.88, 38.79], [-10.9, 4.15, 37.77], [-10.05, 6.08, 37.52], [-10.9, 1.51, 37.26], [-9.21, 2.77, 36.2], [-10.06, 4.7, 35.94], [-11.71, 3.38, 35.67], [-10.89, 1.39, 34.63], [-10.04, 3.33, 34.39], [-10.9, 5.26, 34.1], [-11.7, 3.24, 33.1], [-10.05, 1.96, 32.75], [-9.25, 3.89, 32.53], [-10.99, 5.15, 31.45], [-10.09, 0.6, 31.4], [-11.0, 2.49, 30.99], [-5.91, 0.43, 40.84], [-7.54, 5.58, 40.59], [-8.47, 1.01, 40.44], [-9.23, 5.52, 39.39], [-7.55, 4.2, 39.12], [-6.72, 6.14, 38.79], [-8.4, 0.9, 37.77], [-7.55, 2.83, 37.52], [-8.4, 4.76, 37.26], [-6.71, 6.02, 36.2], [-7.55, 1.45, 35.94], [-9.21, 0.13, 35.67], [-8.39, 4.65, 34.62], [-7.53, 0.09, 34.38], [-8.39, 2.02, 34.09], [-9.19, 0.01, 33.09], [-7.56, 5.23, 32.74], [-6.76, 0.66, 32.5], [-8.5, 1.92, 31.33], [-7.6, 3.88, 31.41], [-8.53, 5.75, 30.96], [-10.91, 0.43, 40.84], [-12.55, 5.58, 40.59], [-13.47, 1.01, 40.44], [-14.24, 5.52, 39.39], [-12.55, 4.2, 39.12], [-11.73, 6.14, 38.79], [-13.4, 0.9, 37.77], [-12.55, 2.83, 37.52], [-13.41, 4.76, 37.26], [-11.71, 6.02, 36.2], [-12.56, 1.45, 35.94], [-14.21, 0.13, 35.67], [-13.4, 4.64, 34.63], [-12.55, 0.08, 34.39], [-13.42, 2.01, 34.1], [-14.2, 6.49, 33.1], [-12.56, 5.19, 32.77], [-11.75, 0.64, 32.54], [-13.48, 1.89, 31.48], [-12.57, 3.83, 31.4], [-13.44, 5.75, 31.0]], "largest_force_eV_per_A": 0.032}, "notes_on_the_results": {"warnings": ["The Fermi level has reached r²SCAN's own conduction band, whose carriers hold it back, so the barriers are less sure. The edges are read just behind the relaxed atoms."]}, "run_times": ["structure search with the learned potential PET-MAD and D3 (222 atoms): 394 s on 16 vCPUs (AMD EPYC).", "r²SCAN+rVV10 potentials and edges of a bulk crystal in our DFT code (3 atoms): 3 s on 16 vCPUs (AMD EPYC).", "HSE06 band edges of a bulk crystal in our DFT code (3 atoms): 6 s on 16 vCPUs (AMD EPYC).", "r²SCAN+rVV10 relaxation of a slab in our DFT code (222 atoms): 1,392 s on 60 vCPUs (Intel Xeon).", "r²SCAN+rVV10 single point of a slab in our DFT code (222 atoms): 538 s on 60 vCPUs (Intel Xeon).", "r²SCAN+rVV10 relaxation of a slab in our DFT code, 2 runs (96 to 126 atoms): 179 to 254 s each on 16 vCPUs (AMD EPYC).", "r²SCAN+rVV10 single point of a slab in our DFT code, 2 runs (96 to 126 atoms): 152 to 201 s each on 16 vCPUs (AMD EPYC, Intel Xeon).", "r²SCAN+rVV10 relaxation of a slab in our DFT code, with no result as it stopped with an error, 2 runs: 1,785 to 1,793 s each on 16 vCPUs (Intel Xeon)."]}